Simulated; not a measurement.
{"film": "amorphous In–Zn oxide (In:Zn = 2:1)", "defect": "one F in place of an O", "series": "F atoms in place of O in amorphous In–Zn oxide (In:Zn = 2:1), from site to site", "method": "Plane-wave PAW DFT in our DFT code, at the one k-point (¼, ¼, ¼) and at the film's own fixed lattice. r²SCAN found the structures, with the middle of a smooth cutoff at 330 eV in the searches and then at 540 eV. HSE06, DD-PBE0 and HISS are single points at those structures, at 510 eV. DD-PBE0 has 1/ε∞ = 0.246 of exact exchange, by the film's calculated ε∞, and HISS is a double range-separated hybrid. An even number of electrons was relaxed without spin, and then tested for a lower magnetic state in r²SCAN, but not in the hybrids. \"HSE06, relaxed\" is no single point, but has each structure converged again in HSE06. At each charge DFT relaxed starting structures about the site. Where a first round of those gave a form of the wanted sort, with an even number of electrons, a learned potential proposed more. The lowest form of that sort was taken, which needn't be the lowest in the cell. Where hops were searched, it then settled, step by step, into any lower minimum that it reaches with its charge kept, either over less than 0.2 eV or, if that minimum is no hop away, by a way no higher than its lowest hop. The film wasn't annealed about it. At +1 it's the ion F⁻ at the chosen O's site, or within 2.5 Å of it. At −1, r²SCAN searched for a form that traps two further electrons on metals, of which one lies within 4.2 Å of that site or of the ion. Where there is none, or the level (+1/−1) lies over the conduction edge, it's a shallow donor as far as this search shows, and any such trap is at most metastable. Its starts had the ion at or beside its site, so that form and level are for an ion that has had no time to diffuse away. Parting into a neutral vacancy and a distant ion is often lower, and is estimated apart, where both were calculated. That adds the vacancy's formation energy to that of the added ion that is its cell's lowest in r²SCAN, with no interaction or barrier. Charge 0 wasn't searched, since all three traps of one electron that we tested gave it to the band in a larger cell. A hop moves the defect by over 1.5 Å, or changes which anions are bonded to each other. It keeps its charge all the way, and in r²SCAN has a barrier back of at least 0.15 eV. Ways on which the charge leaves for a band weren't aimed at, and don't count. A move of under 2.5 Å counts only if the ion both loses a metal and gains one. Changing places with an O was hardly searched. A hop may only cross the void that it's in, and leaving that can take several times as much, so the lowest doesn't show how mobile it is. Its hops were aimed at places between the film's atoms. Most leave its own site vacant, though an O may move in. Those by way of a second vacancy, which may be far lower, weren't searched. A hop's barrier is r²SCAN's highest saddle over the start, with no zero-point energy or correction for images. Where it has several, those within 0.1 eV of that one were tested too, and some lower ones, as where its prefactor is large. Its rate adds the waiting time over any of them that lengthens the wait by a quarter or more in some method. An untested one may still be the slowest. A rate is along that one way, and counts no time in any minimum but the start. A hop's end may fall further. A single hop may be undone, so these aren't the activation energies of diffusion. Climbing-image nudged elastic bands (NEBs) ran towards the likeliest neighbouring minima. A saddle was sought at each hump, and any that converged was relaxed down both sides, until saddles, or NEBs with no hump, joined the two ends, or a few rounds had run. The lowest hops found are given, with each sort of end in turn. Rates are from harmonic transition-state theory with quantum modes and no thermal expansion, times Skodje and Truhlar's tunnelling factor for a parabolic barrier. A prefactor is one saddle's rate divided by exp(−barrier/kT), so it includes the zero-point energy, which the barrier leaves out. Every method's rate has r²SCAN's prefactor, in which any other mode within 15 cm⁻¹ of zero counts as 15. The modes are the whole cell's, at the lower cutoff. Structures and charges are r²SCAN's. A way that was still unjoined after a few rounds of NEBs was dropped, unless those put it under every joined hop, in which case more were run. In, Ga and Zn count as bonded to O, F or N within 2.65, 2.35 and 2.5 Å, and to Cl within 0.35 more. Two anions are bonded within 2.1 Å, or 2.3 with Cl. A metal's count of O leaves out an added O₂. Its bond to O is broken or made if it passes that length by 0.15 Å on both sides.", "film's_making": "The film is modelled by 8 cubic, periodic and stoichiometric cells of 168 atoms, with no surface and no hydrogen of their own. A learned potential cooled each from a melt, at 30 K/ps from 1,900 to 700 K, at no pressure. Most compositions were cooled more slowly, but those like this one then tend to crystallise. r²SCAN relaxed the cells to zero pressure, though a cube keeps a shear stress of about 1 GPa, and aged them: it put a vacancy (neutral, and +2) or a proton at each O, or a hydride beside each metal atom, relaxed, undid that and relaxed again, and kept any form that was over 0.04 eV lower with no O–O or metal–metal bond. A wider search can still find lower ones. A sputtered or ALD film isn't made so, and its structure may differ.", "known_errors": "At 14 sites of seven such defects in two compositions, r²SCAN's search was repeated with about twice the starts and paths. Two, of F and Cl in an O's place, found lower starts and hadn't ended. Of the others' 14 lowest barriers, eight stayed within 0.05 eV, and six fell, by 3 to 23%, so a lower hop is often missed. Converged again in cells four times as large, in r²SCAN at the lower cutoff, 13 barriers moved by 0.06 eV (root mean square; 4% of their mean), and one of them by about 20%. Another, which moves 26 atoms, didn't converge there. At the same structures, 94 r²SCAN barriers, none of them O₂'s, differed in VASP by 0.05 eV (root mean square; 4% of their mean), and the oxide ion's by 9%. Against the RPA at the same structures, 131 barriers of F, Cl, N₂ and the oxide ion differed by 8% in r²SCAN, 4% in HSE06, 5% in DD-PBE0 and 14% in HISS (root mean squares, over their mean of 1.3 eV). These defects' prefactors weren't tested, and nor was the harmonic approximation.", "lab_check": "We know of no measured barrier or rate that is surely this defect's, so these values are unchecked.", "cell": {"atoms": "In48 Zn24 O96", "side_Å": 13.08, "film's_density_g/cm³": 6.48}, "site": "cell 8, site 97 (In3), an O that was chosen at random, apart from its cell's others", "charges": [{"charge": "+1", "start": {"it_is": "a fluoride ion", "its_anions": [{"atom": "F", "its_metals_(and_how_many_O_each_has)": "In at 2.15 Å (5 O), In at 2.18 Å (5 O), In at 2.36 Å (4 O)", "Bader_charge_e": -0.8}]}, "search": "18 relaxations at neighbouring places, 12 NEBs and 13 saddles, some of which may be the same", "hops": [{"hop": "F moves to another place", "its_move_Å": 4.14, "its_metals": {"kept": "none", "lost": "In3", "gained": "In2"}, "from_its_site_at_the_start_and_the_end_Å": [0.1, 4.1], "an_O_ends_within_1_Å_of_where_it_was": false, "saddles_on_the_way": 2, "film's_change": {"furthest_move": "F by 4.14 Å", "move_over_0.5_Å": "1 F, 7 O and 5 In", "bonds_broken": "2 In–O and 2 Zn–O", "bonds_made": "5 In–O"}, "saddle": {"its_unstable_mode_moves_most": "F", "its_anions": [{"atom": "F", "its_metals_(and_how_many_O_each_has)": "In at 2.13 Å (5 O)", "Bader_charge_e": -0.81}], "atoms_within_3.5_Å_of_the_moving_F_xyz": "F 0.00 0.00 0.00; In 1.25 1.62 -0.59; In -2.50 -0.85 -0.66; In 0.00 -2.57 -0.89; O 1.25 0.50 -2.37; O 2.36 0.88 1.19; O -1.54 -2.29 0.41; O -2.62 0.86 0.58; O -0.48 2.75 0.43; O -1.19 -1.38 -2.25; O 1.43 -2.37 0.88; In 1.57 -0.66 2.51; O -0.41 -0.92 3.14; In -1.49 1.98 2.18", "imaginary_wavenumber_cm⁻¹": 36}, "end": {"it_is": "a fluoride ion", "its_anions": [{"atom": "F", "its_metals_(and_how_many_O_each_has)": "In at 2.09 Å (5 O), In at 2.10 Å (5 O)", "Bader_charge_e": -0.78}]}, "end_over_the_start_eV": {"r²SCAN": 0.9, "HSE06": 1.09, "DD-PBE0": 1.09, "HISS": 1.22, "HSE06, relaxed": 1.06}, "barrier_eV": {"r²SCAN": 1.73, "HSE06": 1.86, "DD-PBE0": 1.86, "HISS": 2.0}, "barrier's_range_across_methods": {"eV": 0.27, "percent_of_their_mean": 14}, "zero-point_change_eV": -0.02, "rates": {"100 °C": {"prefactor_THz": 19.0, "log10_of_the_rate_per_second": {"r²SCAN": -10.1, "HSE06": -11.9, "DD-PBE0": -11.9, "HISS": -13.7}, "range_in_decades": 3.6}, "250 °C": {"prefactor_THz": 19.0, "log10_of_the_rate_per_second": {"r²SCAN": -3.4, "HSE06": -4.7, "DD-PBE0": -4.7, "HISS": -6.0}, "range_in_decades": 2.6}, "400 °C": {"prefactor_THz": 19.0, "log10_of_the_rate_per_second": {"r²SCAN": 0.3, "HSE06": -0.7, "DD-PBE0": -0.7, "HISS": -1.7}, "range_in_decades": 2.0}}, "notes": ["At the saddle, a run in relaxed HSE06 failed.", "Much of the cell rearranges on the way, so its barrier and prefactor may depend strongly on the cell's size."]}], "barriers_of_the_other_hops_that_were_found,_in_r²SCAN_at_the_lower_cutoff_eV": [2.11, 2.64, 2.71, 2.96], "notes": ["r²SCAN's search also met a minimum 0.17 eV under the start, with the defect 3.0 Å away and 4 of the atoms moved by over 0.5 Å."]}], "note_on_the_runs": "A run of rough relaxations has up to four, with the time of all and the steps of the longest.", "run_times": ["rough r²SCAN relaxations of a search, in our DFT code, 5 runs (168 atoms): 386 to 1,445 s each on 4 vCPUs (AMD EPYC, AMD EPYC 9755, Intel Xeon).", "rough r²SCAN bands, with their saddles and descents, in our DFT code, 12 runs (168 atoms): 337 to 4,538 s each on 4 vCPUs (AMD EPYC, AMD EPYC 9755, Intel Xeon).", "r²SCAN saddle search and single point, in our DFT code (168 atoms): 211 s on 8 vCPUs (AMD EPYC).", "single points in HSE06, DD-PBE0, HISS, with the search for lower states, in our DFT code, 2 runs (168 atoms): 43 to 66 s each on one H100.", "r²SCAN relaxation and single point, in our DFT code (168 atoms): 665 s on 8 vCPUs (Intel Xeon).", "HSE06 relaxation and single point, in our DFT code (168 atoms): 25 s on one H100.", "the whole cell's rough r²SCAN force constants, by finite differences, in our DFT code, 2 runs (168 atoms): 207 to 221 s each on one H100."]}